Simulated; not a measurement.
{"reaction": "TaH3Cp2 + HCl → TaH2Cp2Cl + H2", "what": "Protolysis in the gas: the Cl of HCl takes the place of H on Ta, and that leaves with its H.", "abbreviations": {"Cp": "cyclopentadienyl, C5H5"}, "about": "One reaction of two uncharged molecules in the gas. The first is a precursor for atomic layer or chemical vapour deposition, a fragment of one or the product of its earlier exchanges, and the other a co-reactant, etchant, by-product or radical that it may meet. Such reactions run where doses overlap, and are only analogues of those on a surface. The reaction was listed by rule, so the same pair may react faster in another way, and its molecules may never have been made. Each is taken as a monomer, though some, such as BH3 and many of Al's, dimerise. Formulas show which atoms are joined, and no multiple bonds.", "method": {"program": "PySCF 2.15.1, in Gaussian basis sets with density fitting. Elements beyond Kr have scalar-relativistic core potentials, and lighter ones no relativity.", "search": "The learned potential OrbMol-v2 searched each molecule's shapes, conformers and spins. It sought the path from random guesses with the bonds half made, and by drawing the free molecules together, and followed each saddle down on both sides. Isomers of one complex are taken to interconvert freely.", "structures": "The lowest few forms of each molecule and the lowest path's saddles were relaxed in ωB97X-D3(BJ), in def2-TZVP with def2-SVP on C and H. So were that path's intermediates, and the reactants' complex and the deepest one where the potential binds them by over 34 kJ/mol, in one whole spin. That functional also gave the harmonic vibrations (by finite differences), the dipoles, the Mayer bond orders and the Hirshfeld charges, whose free atoms are spherical, spin-restricted Hartree–Fock ones.", "energies": "Single points on those structures in def2-TZVPD, with no counterpoise correction. ωB97M-V is the main method, and each molecule has the spin that is lowest in it. Open shells are unrestricted, and so is a singlet saddle, pair's complex or molecule with a partly filled d shell, where ωB97X-D3(BJ) finds that lower. Those states were tested for stability only in that functional, from which the others start. The d⁰ molecules of Cr, Ru and Os were tested too, unless a doubt says otherwise, but are taken as open shells only where all four functionals prefer that by 8 kJ/mol or more, since exact exchange favours it. Other singlet molecules are restricted and untested. r²SCAN has no exact exchange, and usually puts barriers too low. Spin–orbit coupling is left out, but for the levels of free O, OH and halogen atoms, which are from separate first-order PBE0 runs in our DFT code.", "thermal_terms": "Ideal gases at 1 bar, of rigid rotors with unscaled harmonic vibrations, each in one conformer. The entropy of modes under about 100 cm⁻¹ is damped by Grimme's formula. All the methods share these terms.", "rates": "Transition-state theory from the free reactants over each saddle, with Eckart's tunnelling. That is in series with their meeting, as hard spheres 5 Å across, and with the products' parting, by detailed balance with such a meeting (or for a single product, with its falling apart at kT/h). They're forward rates, in the limit of high pressure, with any complex in a steady state. An error of 10 kJ/mol changes one eightfold at 300 °C. The shared entropies' error can be tenfold too, and isn't in the spread."}, "known_errors": ["Against measurements on small molecules, ωB97M-V missed three of our five marks. Its reaction enthalpies are off by 7 kJ/mol on average (8%) in 27 cases with no transition metal, which passed, and by 20 (24%) in 14 with one, which missed. Its 16 rates of abstraction are off threefold on average, which passed. Its 12 other rates are off twentyfold, and their changes between like cases by 106%, which missed. The worst are its only two of transition metals: Ti(NMe2)4 with NH3 is ten million times too slow, for no known reason, and Fe(CO)4 with H2, which changes spin, 20,000 times too fast. Its 20 activation energies are off by 7 kJ/mol (42%), which missed. In that order CCSD(T), which lacks that Ti case, is off by 6%, 16%, elevenfold, eightfold and 21%. Four more cases have no calculated rate. Nearly all the rates are of silanes and germanes, and none is of Mo, W, Ru, Rh or Ir, nor of an exchange between centres, a silylation, an addition to an oxo or a transfer of O.", "In 47 random cases with a rate, most of them small, a separate search from other random starts gave one over ten times higher in 1 (2%), by 300,000 times, and over ten times lower in 2.", "DFT refines only the potential's lowest saddle for a stage, unless that fails. "], "molecules": {"TaH3Cp2": {"spin": "singlet", "reacting_bonds": ["Ta–H 1.77 Å, order 0.92"], "charges_e": ["Ta +0.25"], "dipole_D": 2.84, "symmetry_number": 2}, "HCl": {"spin": "singlet", "reacting_bonds": ["H–Cl 1.28 Å, order 0.99"], "dipole_D": 1.26, "symmetry_number": 1}, "TaH2Cp2Cl": {"spin": "singlet", "reacting_bonds": ["Ta–Cl 2.49 Å, order 0.84"], "charges_e": ["Ta +0.35"], "dipole_D": 5.29, "symmetry_number": 1}, "H2": {"spin": "singlet", "reacting_bonds": ["H–H 0.76 Å, order 1.00"], "dipole_D": 0.0, "symmetry_number": 2}}, "reaction_enthalpy_at_298_K_kJ_mol": {"ωB97M-V": -72.8, "PW6B95-D3(BJ)": -78.6, "PBE0-D3(BJ)": -70.6, "r²SCAN-D4": -77.3, "range": "8.0 kJ/mol, 11% of their mean size", "signs": "agree"}, "of_which_zero_point_kJ_mol": -5.8, "reaction_entropy_at_298_K_J_mol_K": -20.1, "ωB97M-V_reaction_free_energy_at_1_bar_kJ_mol": {"100 °C": -65.2, "200 °C": -63.3, "300 °C": -61.6, "400 °C": -60.0}, "paths": [{"whole_spin": "singlet", "tries": 256, "path": "The lowest found. A lower one may exist.", "stages": [{"saddle_between": "the reactants' complex and the products' complex, by descents on the potential, whose saddle is like this one", "imaginary_mode_cm-1": "506i", "enthalpy_over_the_free_reactants_at_298_K_kJ_mol": {"ωB97M-V": 67.4, "PW6B95-D3(BJ)": 57.9, "PBE0-D3(BJ)": 66.9, "r²SCAN-D4": 62.9, "range": "9.5 kJ/mol, 15% of their mean size", "signs": "agree"}, "of_which_zero_point_kJ_mol": 4.4, "entropy_at_298_K_J_mol_K": -128.0, "parting": ["Ta–H 2.51 Å, order 0.15", "H–Cl 2.28 Å, order 0.03"], "forming": ["Ta–Cl 3.06 Å, order 0.49", "H–H 0.78 Å, order 0.81"], "other_bonds_between_the_two": ["Ta–H 2.55 Å, order 0.14"], "charge_on_the_first_reactants_atoms_e": 0.49, "structure_Å": "Ta 0.00 0.00 0.00; C 1.39 0.70 1.80; H 2.47 0.75 1.73; C 0.63 -0.43 2.24; H 1.04 -1.39 2.54; C -0.75 -0.05 2.29; H -1.59 -0.69 2.54; C -0.84 1.29 1.88; H -1.77 1.83 1.73; C 0.47 1.76 1.54; H 0.73 2.76 1.20; C -0.89 -2.19 -0.48; H -1.72 -2.54 0.13; C -1.03 -1.44 -1.66; H -1.98 -1.11 -2.09; C 0.27 -1.06 -2.12; H 0.50 -0.49 -3.01; C 1.22 -1.64 -1.22; H 2.31 -1.60 -1.33; C 0.50 -2.30 -0.19; H 0.94 -2.87 0.63; H 1.67 0.25 -0.28; H -1.09 1.82 -1.33; H 0.67 1.26 -1.01; Cl -3.06 0.07 0.11; H -1.76 1.52 -1.06"}], "lowest_complexes_found": [{"what": "the reactants' complex", "enthalpy_over_the_free_reactants_at_298_K_kJ_mol": {"ωB97M-V": -28.1, "PW6B95-D3(BJ)": -30.3, "PBE0-D3(BJ)": -34.4, "r²SCAN-D4": -33.9, "range": "6.3 kJ/mol, 20% of their mean size", "signs": "agree"}, "entropy_at_298_K_J_mol_K": -129.8, "parting": ["Ta–H 1.77 Å, order 0.81", "H–Cl 1.32 Å, order 0.85"], "forming": ["Ta–Cl 4.01 Å, order 0.07", "H–H 1.52 Å, order 0.09"], "charge_on_the_first_reactants_atoms_e": 0.08}]}], "rates": {"°C": [100, 200, 300, 400], "log10_rate_constant_cm3_per_molecule_and_s": {"ωB97M-V": [-22.5, -20.4, -18.9, -17.9], "PW6B95-D3(BJ)": [-21.2, -19.3, -18.1, -17.2], "PBE0-D3(BJ)": [-22.4, -20.3, -18.9, -17.9], "r²SCAN-D4": [-21.9, -19.9, -18.5, -17.5], "range": [1.3, 1.1, 0.8, 0.7]}, "ωB97M-V_log10_chance_per_collision": [-13.1, -11.0, -9.6, -8.6], "ωB97M-V_limited_at_300_°C_by": "a saddle", "ωB97M-V_tunnelling_factor_at_the_highest_saddle": [1.2, 1.1, 1.1, 1.1]}, "run_times": ["search over shapes, conformers and spins, with the learned potential OrbMol-v2, 4 runs (2 to 24 atoms): 10 to 236 s each on 4 vCPUs (AMD EPYC, Intel Xeon).", "ωB97X-D3(BJ) relaxations and vibrations, and single points in four functionals, in PySCF, 2 runs (24 atoms): 2,384 to 2,436 s each on 8 vCPUs (AMD EPYC).", "ωB97X-D3(BJ) relaxations and vibrations, and single points in four functionals, in PySCF, 2 runs (2 atoms): 8 s each on 4 vCPUs (AMD EPYC).", "search for a reaction's path, with the learned potential OrbMol-v2, 2 runs (26 atoms): 1,189 to 2,630 s each on 16 vCPUs (AMD EPYC, Intel Xeon).", "ωB97X-D3(BJ) saddle search and vibrations, and single points in four functionals, in PySCF (26 atoms): 3,066 s on 8 vCPUs (AMD EPYC).", "ωB97X-D3(BJ) relaxation of a complex, its vibrations, and single points in four functionals, in PySCF (26 atoms): 2,595 s on 8 vCPUs (AMD EPYC)."]}